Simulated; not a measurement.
{"property": "binding of a point defect to a dislocation", "host": "Pt", "host_structure": "fcc", "dislocation": "1/2⟨110⟩ edge dislocation", "burgers_vector": "1/2⟨110⟩, 2.77 Å long", "line": "⟨112⟩", "glide_plane": "{111}", "defect": "interstitial F", "series": ["Interstitials at the 1/2⟨110⟩ edge dislocation in Pt, by defect", "Interstitial F at the dislocations of Pt, by dislocation", "Interstitial F at the 1/2⟨110⟩ edge dislocation in fcc elements, by host"], "definition": "The defect's energy in the perfect crystal less that at its best place found at the core, each over the same cell without it, so that a positive value means attraction. The defect is defined by the atoms added and removed, and may take any shape.", "cell": "A periodic cell of 744 atoms, 9.6 Å long along the line, has two straight dislocations of opposite sign. Each lies 25 Å from the nearest other, and the cell was strained to cancel its mean normal stresses across the line, which leaves shear stresses of up to 0.5 GPa. Like dislocations repeat every 43 Å on a glide plane, which makes a split or spread core narrower than a lone one. One dislocation takes the defect.", "method": "Plane-wave PAW DFT in our DFT code, at 0 K, with no vibrations or spin–orbit coupling. Every run has a cutoff of 330 eV (the middle of its fade, and below the program's default for many elements), with our DFT code's larger frozen core for Pt, and Gaussian smearing of 0.25 eV. PBEsol relaxed the structures, at its own lattice. The values in r²SCAN and RPBE are single points on those, scaled to each one's own volume. Each supercell's energy follows our DFT code's search for lower electronic states, magnetic ones included. The reference is a perfect supercell of 288 atoms with the same length along the line. Forces are under 0.02 eV/Å, with the atoms over 11 Å across the line from the defect held, on a 1×1×2 k-mesh that is shifted by a quarter step. Half-shifted meshes of 2×2×7 and 3×3×7 in the two cells, run from the same moments with no new search, change PBEsol's binding by +0.04 eV, which is added to each method's value. They also decide between places within 0.08 eV.", "search": "At the core the learned potential PET-MAD made 72 relaxations, from unlike hollows and other places and from random leaps. DFT relaxed 1 structures: the lowest of those. The perfect crystal was searched likewise, with 1 in DFT.", "known_errors": "This kind of calculation narrowly missed its check against measurements. r²SCAN gave 9 of 13 bindings within a factor of 1.5 (median error 18%), while H in Al, N in Fe, O in Ta and Ag in Al were 36 to 70% too weak. Differences between like cases had 13 of 16 signs right, but a median error of 53%, where 50% was allowed. That covers only the hosts Al, Fe, Ni, Cu, Ag, Ta and W. In a test with embedded-atom potentials, this cell bound a vacancy 16% more strongly in Al and 26% more strongly in Cu than a cell over twice as wide. In 5 DFT repeats, a line at least half as long again changed the binding by 0.015 eV (3%) on average. In 11 random cases, a search twice as wide and from another seed changed none by over 0.03 eV (3%). On nine bindings in Al, Cu, Mo and W, eight of them in smaller cells, r²SCAN in VASP differed by 0.012 eV (2%) on average, and by at most 0.035 eV (9%). On 27 in Al, Nb and Ta it differed by 0.029 eV (4%) on average, and most for Fe, whose moments differed too: by 0.12 eV (14%) in Ta, and by 0.23 eV in Nb, where our DFT code found no binding. In 58 tests of r²SCAN, PBEsol and RPBE on small cells, these settings gave forces within 0.5% of those at 600 eV with the default cores.", "binding_energy_eV": {"PBEsol": 2.74, "r²SCAN": 2.74, "RPBE": 2.59}, "agreement": "All find attraction. They span 0.15 eV, or 6% of their mean size.", "structures_in_PBEsol": {"about": "Of the main states. Atoms are given in Å from the guest, with z along the line, and at the core y normal to {111}. The crystal's nearest neighbours are 2.77 Å apart. An interstitial's clean site is the six nearest atoms of the clean cell. A Löwdin charge depends on its basis, and suits only a comparison of the two places.", "clean_core": {"atoms_unlike_the_crystal's_by_common_neighbour_analysis_in_4.80_ang_of_line": {"hcp": 6, "other": 8}}, "at_the_core": {"ang_from_the_core's_middle": 1.8, "side": "away from the extra half-plane (stretched)", "clean_site's_Voronoi_volume_percent_over_the_crystal's": 6.0, "nearest_atoms": "5 Pt at 2.20–2.55 Å", "host_atoms_that_moved_over_0.3_bonds": 0, "Lowdin_charge_e": -0.52, "moment_added_to_the_cell_muB": 0.0, "atoms": ["F 0.00 0.00 0.00", "Pt 1.97 -0.11 -0.99", "Pt -0.28 2.19 -0.03", "Pt -0.38 -0.12 2.33", "Pt -2.33 -0.17 -0.87", "Pt -0.27 -2.47 0.57", "Pt 1.02 -2.41 -1.85", "Pt 0.30 -0.08 -3.21", "Pt 1.33 2.06 2.28", "Pt 2.33 -2.34 0.57", "Pt -1.55 -2.44 -1.85", "Pt 3.15 0.01 1.51", "Pt -1.62 1.92 -2.45", "Pt 1.42 2.15 -2.40", "Pt 2.87 2.20 -0.06", "Pt -1.68 2.13 2.41", "Pt -3.23 -0.02 1.74", "Pt -2.86 -2.39 0.57", "Pt -3.19 2.14 -0.01", "Pt 1.02 -2.40 2.94", "Pt -1.60 -2.41 2.96"]}, "in_the_perfect_crystal": {"nearest_atoms": "4 Pt at 2.08–2.09 Å", "host_atoms_that_moved_over_0.3_bonds": 0, "Lowdin_charge_e": -0.46, "moment_added_to_the_cell_muB": 0.0, "atoms": ["F 0.00 0.00 0.00", "Pt 1.71 0.69 0.97", "Pt -0.01 0.69 -1.97", "Pt -1.72 0.69 0.97", "Pt -0.01 -2.09 0.01", "Pt -0.01 0.59 3.12", "Pt 2.75 0.57 -1.58", "Pt 1.36 -1.69 -2.39", "Pt -0.01 2.82 1.57", "Pt 2.75 -1.70 0.02", "Pt -1.37 -1.69 -2.39", "Pt 1.38 2.81 -0.81", "Pt -2.77 0.57 -1.58", "Pt 1.38 -1.69 2.39", "Pt -1.40 2.81 -0.82", "Pt -1.40 -1.69 2.39", "Pt -2.77 -1.70 0.02"]}}, "run_times": ["PBEsol relaxation of the host alone in the dipole's cell, with a search for lower electronic states, in our DFT code (744 atoms): 290 s on one H100.", "a search of a defect's sites and shapes, with the learned potential PET-MAD, 2 runs (288 to 744 atoms): 530 to 612 s each on 16 vCPUs (AMD EPYC).", "PBEsol relaxation of the defect in the dipole's cell, with a search for lower electronic states, in our DFT code (745 atoms): 236 s on one H100.", "PBEsol single point of the host alone in the dipole's cell, on a finer mesh, in our DFT code (744 atoms): 273 s on one H100.", "PBEsol single point of the defect in the dipole's cell, on a finer mesh, in our DFT code (745 atoms): 269 s on one H100.", "r²SCAN single point of the defect in the dipole's cell, with a search for lower electronic states, in our DFT code (745 atoms): 400 s on one H100.", "r²SCAN single point of the host alone in the dipole's cell, with a search for lower electronic states, in our DFT code (744 atoms): 395 s on one H100.", "RPBE single point of the defect in the dipole's cell, with a search for lower electronic states, in our DFT code (745 atoms): 221 s on one H100.", "RPBE single point of the host alone in the dipole's cell, with a search for lower electronic states, in our DFT code (744 atoms): 213 s on one H100.", "PBEsol relaxation of the host alone in the perfect supercell, with a search for lower electronic states, in our DFT code (288 atoms): 32 s on one H100.", "PBEsol relaxation of the defect in the perfect supercell, with a search for lower electronic states, in our DFT code (289 atoms): 34 s on one H100.", "PBEsol single point of the host alone in the perfect supercell, on a finer mesh, in our DFT code (288 atoms): 36 s on one H100.", "PBEsol single point of the defect in the perfect supercell, on a finer mesh, in our DFT code (289 atoms): 31 s on one H100.", "r²SCAN single point of the defect in the perfect supercell, with a search for lower electronic states, in our DFT code (289 atoms): 56 s on one H100.", "r²SCAN single point of the host alone in the perfect supercell, with a search for lower electronic states, in our DFT code (288 atoms): 52 s on one H100.", "RPBE single point of the defect in the perfect supercell, with a search for lower electronic states, in our DFT code (289 atoms): 29 s on one H100.", "RPBE single point of the host alone in the perfect supercell, with a search for lower electronic states, in our DFT code (288 atoms): 32 s on one H100."]}